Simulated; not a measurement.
{"material": "F-43m BAs(110) on R-3m CuRhO₂(10-14)", "family": "junctions of semiconductors and insulators", "design": {"substrate": "CuRhO2", "film": "BAs", "fit": 1}, "method": "One abrupt interface between two stoichiometric slabs in vacuum, at 0 K, with the film strained to the substrate. Indices are on the axes of each space group's standard setting. Each crystal was relaxed beforehand in r²SCAN+rVV10 in VASP. The learned potential PET-MAD ranked its faces and endings, and with D3 chose the arrangement, and but for magnetic metals and some other magnets set the film's thinning and inner displacements and each slab's far face, which DFT holds as they are. r²SCAN+rVV10 in our DFT code (PAW, 480 eV, dipole correction) relaxed up to 6 Å on each side of the interface, and the same atoms of each slab alone, for up to three pairs of endings. The values are those of the pair with the highest work of separation less the cost of its two cuts, which is the potential's less what the bare slabs gain in DFT. That pair's bare substrate is then looked up in a table, made once beforehand, of the slabs that this library's calculations relaxed for the same cut of that face. The lowest in the same cell and on the same k-mesh is taken, unless one on another mesh, or in a smaller cell that tiles this one, is clearly lower. Any with more paired anions is passed over. The table's slab is run as it stands, in this cell and on this k-mesh, and here it's 0.34 J/m² lower than the search's own. So the work of separation, the substrate's bare levels and the dipole are that slab's. The bare film is the search's own, and may not be its lowest. The field that carries the joined cell's band edges to the interface is still fitted with the search's own slab. Band edges are those of the unstrained bulk crystals in HSE06, plus any spin–orbit shift, lined up by the atoms' potentials in each slab's middle, and followed to the interface along any field there. The spin–orbit shifts of CuRhO₂ and BAs are from r²SCAN in VASP.", "check_against_measurements": {"summary": "The valence offsets were compared with published measurements on 103 pairs, whatever face was measured, and the conduction offsets on 40, many of them derived from measured gaps. They were 0.91 and 0.93 eV off (root mean square). Half of the valence offsets were within 0.38 eV, but 19 missed by over 1 eV, and the worst by 3.9 eV. Sorted afterwards, those with a face that is said to be made neutral by a partly filled plane, or with a warning of a field, did no better than predicting no change, and those with a gap of over 6 eV were about 1.2 eV off. The work and the dipole are unchecked. About a fifth of the library was added after this comparison: most of its magnets, ordered alloys and semimetals, every crystal of over 24 atoms, and those with Pr, Nd or a noble gas.", "properties": {"valence offset": {"bar": "missed, with a mean error in a change of 0.92 eV, against a bar of 0.35 and 1.76 for predicting no change", "least_change_taken_as_resolved": "0.95 eV"}, "conduction offset": {"bar": "missed, with a mean error in a change of 0.70 eV, against a bar of 0.35 and 1.42 for predicting no change", "least_change_taken_as_resolved": "0.95 eV"}}}, "known_limit": "Our DFT code often warns that a k-mesh, which is shifted off Γ, lacks the crystal's symmetry. For 107 bulk crystals with that warning, the HSE06 gaps were within 0.1 eV of VASP's. Its effect on the slabs is untested.", "warnings": ["Nothing tests how far the two crystals would react in time, or whether this interface could be grown. Other faces, endings or oxygen contents can give very different values."], "caution": "Some of these results are doubtful; see the notes after them.", "substrate": {"formula": "CuRhO2", "space_group": "R-3m", "lattice_lengths_A": [3.072, 3.072, 17.074], "face": "(10-14)", "cells_in_the_ending": 1, "outer_planes_before_relaxing": "O, CuRh at 1.3 Å, O at 2.3 Å, O at 2.6 Å", "on_the_relaxed_bare_face": "each element's outermost atom lies at a depth of 0.0 Å for O, 0.8 Å for Cu and 1.0 Å for Rh", "hse06_gap_eV": 2.27, "r2scan_rvv10_gap_without_spin_orbit_coupling_eV": 1.0, "spin_orbit_coupling_included": true, "bare_ionisation_energy_eV": 6.86, "bare_electron_affinity_eV": 4.59}, "film": {"formula": "BAs", "space_group": "F-43m", "lattice_lengths_A": [4.78, 4.78, 4.78], "face": "(110)", "cells_in_the_ending": 1, "outer_planes_before_relaxing": "BAs, BAs at 1.7 Å", "on_the_relaxed_bare_face": "each element's outermost atom lies at a depth of 0.0 Å for As and 0.6 Å for B", "note": "The lattice lengths are the unstrained crystal's, and the bare levels the strained film's.", "hse06_gap_eV": 1.75, "r2scan_rvv10_gap_without_spin_orbit_coupling_eV": 1.34, "spin_orbit_coupling_included": true, "bare_ionisation_energy_eV": 5.31, "bare_electron_affinity_eV": 3.56}, "fit": "4 cells of BAs(110) on 3 of CuRhO₂(10-14), with [1-10] along [20-2-1], in 61.8 Å² and 232 atoms; the film is strained by −0.8% and −3.6% in the plane and +1.1% along its normal", "values": {"valence_offset_eV": 0.71, "conduction_offset_eV": 0.2, "work_of_separation_J_per_m2": 1.92, "shortest_distance_across_A": 1.39, "interface_dipole_eV": -0.83, "alignment": "staggered (type II), with the lower conduction edge in CuRhO₂ and the higher valence edge in BAs"}, "standard_errors": {}, "definitions": {"valence_offset_eV": "The film's valence edge less the substrate's.", "conduction_offset_eV": "The film's conduction edge less the substrate's.", "work_of_separation_J_per_m2": "The energy to part the interface into two relaxed slabs, with the film still strained.", "shortest_distance_across_A": "The shortest distance between an atom of the substrate and one of the film.", "interface_dipole_eV": "How far joining raises the film's levels against the substrate's, from where a common vacuum level puts them."}, "search": ["the learned potential PET-MAD, with D3's dispersion, relaxed 32 placings, and has a work of separation of 2.02 J/m² for this one, against its own bare slabs", "CuRhO₂ ends, before relaxing and in one cell of its face, in O, CuRh at 1.3 Å, O at 2.3 Å, O at 2.6 Å", "BAs ends, before relaxing and in one cell of its face, in BAs, BAs at 1.7 Å"], "other_endings": [], "bonding": "shortest distance across 1.39 Å (B–O, the film's atom first); contacts within 1.17 times their covalent radii and 0.7 Å of both atoms' shortest: B–O 3.2 per nm² at 1.39–1.44 Å, As–O 1.6 per nm² at 1.76 Å, B–Cu 1.6 per nm² at 1.94 Å, B–Rh 1.6 per nm² at 2.16 Å, As–Rh 1.6 per nm² at 2.38 Å, As–Cu 4.9 per nm² at 2.40–2.45 Å", "structure": {"cell_A": [[0.0, 6.706, 0.0], [-9.216, 0.0, 0.0], [0.0, 0.0, 60.48]], "symbols": "O Cu Rh O O Cu Rh O O Cu Rh O O Cu Rh O O Cu Rh O O Cu Rh O O Cu Rh O O Cu Rh O O Cu Rh O O Cu Rh O O Cu Rh O O Cu Rh O O Cu Rh O O Cu Rh O O Cu Rh O O Cu Rh O O Cu Rh O O Cu Rh O O Cu Rh O O Cu Rh O O Cu Rh O O Cu Rh O O Cu Rh O O Cu Rh O O Cu Rh O O Cu Rh O O Cu Rh O O Cu Rh O O Cu Rh O O Cu Rh O B As B As B As B As B As B As B As B As B As B As B As B As B As B As B As B As B As B As B As B As B As B As B As B As B As B As B As B As B As B As B As B As B As B As B As B As B As B As B As B As B As B As B As B As B As B As B As B As B As B As B As B As B As B As B As B As", "substrate_atoms": 120, "positions_from_the_learned_potential_A": [[-6.15, 3.31, 7.22], [-4.61, 1.1, 8.91], [-4.61, 3.41, 8.32], [-4.61, 6.05, 9.34], [-3.08, 3.78, 9.65], [-6.15, 2.24, 10.66], [-6.14, 5.55, 10.52], [-6.14, 0.63, 11.55], [-4.61, 5.11, 11.85], [-4.61, 3.56, 12.81], [-4.61, 0.21, 12.81], [-4.61, 2.01, 13.78], [-3.07, 6.52, 14.1], [-6.14, 4.97, 15.07], [-6.14, 1.62, 15.07], [-6.14, 3.42, 16.03], [-4.61, 1.22, 16.36], [-4.61, 6.38, 17.33], [-4.61, 3.02, 17.33], [-4.61, 4.83, 18.29], [-3.07, 2.63, 18.62], [-6.14, 1.08, 19.58], [-6.14, 4.43, 19.58], [-6.14, 6.23, 20.55], [-4.61, 4.04, 20.87], [-4.61, 2.48, 21.84], [-4.61, 5.84, 21.84], [-4.61, 0.93, 22.81], [-3.07, 5.44, 23.13], [-6.17, 3.9, 24.14], [-6.15, 0.53, 24.1], [-6.18, 2.33, 25.1], [-4.61, 0.05, 25.34], [-4.63, 5.12, 26.18], [-4.61, 1.81, 26.36], [-4.59, 3.57, 27.22], [-3.03, 1.2, 27.43], [-5.77, 0.62, 29.16], [-6.15, 4.29, 28.32], [-4.67, 4.78, 29.49], [-3.08, 3.31, 7.22], [-1.54, 1.1, 8.91], [-1.54, 3.41, 8.32], [-1.54, 6.05, 9.34], [-0.0, 3.78, 9.65], [-3.08, 2.24, 10.66], [-3.07, 5.55, 10.52], [-3.07, 0.63, 11.55], [-1.54, 5.11, 11.85], [-1.54, 3.56, 12.81], [-1.54, 0.21, 12.81], [-1.54, 2.01, 13.78], [-0.0, 6.52, 14.1], [-3.07, 4.97, 15.07], [-3.07, 1.62, 15.07], [-3.07, 3.42, 16.03], [-1.54, 1.22, 16.36], [-1.54, 6.38, 17.33], [-1.54, 3.02, 17.33], [-1.54, 4.83, 18.29], [-0.0, 2.63, 18.62], [-3.07, 1.08, 19.58], [-3.07, 4.43, 19.58], [-3.07, 6.23, 20.55], [-1.54, 4.04, 20.87], [-1.54, 2.48, 21.84], [-1.54, 5.84, 21.84], [-1.54, 0.93, 22.81], [-0.0, 5.44, 23.13], [-3.11, 3.89, 24.1], [-3.07, 0.54, 24.09], [-3.08, 2.34, 25.06], [-1.53, 0.18, 25.36], [-1.46, 5.29, 26.26], [-1.52, 1.94, 26.37], [-1.45, 3.79, 27.31], [-0.07, 1.3, 27.53], [-2.96, 1.98, 29.1], [-3.09, 4.38, 28.33], [-2.03, 5.64, 29.65], [-0.0, 3.31, 7.22], [-7.68, 1.1, 8.91], [-7.68, 3.41, 8.32], [-7.68, 6.05, 9.34], [-6.15, 3.78, 9.65], [-0.0, 2.24, 10.66], [-0.0, 5.55, 10.52], [-0.0, 0.63, 11.55], [-7.68, 5.11, 11.85], [-7.68, 3.56, 12.81], [-7.68, 0.21, 12.81], [-7.68, 2.01, 13.78], [-6.14, 6.52, 14.1], [-9.22, 4.97, 15.07], [-9.22, 1.62, 15.07], [-9.22, 3.42, 16.03], [-7.68, 1.22, 16.36], [-7.68, 6.38, 17.33], [-7.68, 3.02, 17.33], [-7.68, 4.83, 18.29], [-6.14, 2.63, 18.62], [-9.22, 1.08, 19.58], [-9.22, 4.43, 19.58], [-9.22, 6.23, 20.55], [-7.68, 4.04, 20.87], [-7.68, 2.48, 21.84], [-7.68, 5.84, 21.84], [-7.68, 0.93, 22.81], [-6.14, 5.44, 23.13], [-9.16, 3.91, 24.13], [-9.21, 0.56, 24.09], [-9.17, 2.36, 25.08], [-7.68, 0.13, 25.36], [-7.69, 5.19, 26.16], [-7.69, 1.86, 26.44], [-7.7, 3.7, 27.24], [-6.13, 1.2, 27.46], [-0.89, 0.28, 28.83], [-9.12, 4.53, 28.37], [-7.24, 5.7, 29.36], [-0.92, 4.14, 52.71], [-1.91, 2.47, 53.26], [-7.54, 2.47, 51.37], [-8.7, 4.14, 51.34], [-0.63, 4.14, 49.62], [-1.8, 2.47, 49.64], [-2.93, 2.47, 47.93], [-8.7, 4.14, 47.93], [-0.63, 4.14, 46.22], [-1.79, 2.47, 46.22], [-2.93, 2.47, 44.51], [-8.7, 4.14, 44.51], [-0.63, 4.14, 42.8], [-1.79, 2.47, 42.8], [-7.54, 2.47, 41.1], [-8.7, 4.14, 41.09], [-0.63, 4.14, 39.39], [-1.79, 2.47, 39.39], [-2.93, 2.47, 37.68], [-8.7, 4.14, 37.68], [-0.63, 4.14, 35.97], [-1.79, 2.47, 35.97], [-2.94, 2.46, 34.28], [-8.69, 4.14, 34.26], [-0.65, 4.12, 32.56], [-1.81, 2.46, 32.57], [-3.06, 2.45, 30.98], [-8.77, 4.03, 30.81], [-5.53, 4.14, 52.71], [-6.51, 2.47, 53.26], [-2.94, 2.47, 51.37], [-4.09, 4.14, 51.34], [-5.24, 4.14, 49.62], [-6.4, 2.47, 49.64], [-7.54, 2.47, 47.93], [-4.09, 4.14, 47.93], [-5.24, 4.14, 46.22], [-6.4, 2.47, 46.22], [-7.54, 2.47, 44.51], [-4.09, 4.14, 44.51], [-5.24, 4.14, 42.8], [-6.4, 2.47, 42.8], [-2.93, 2.47, 41.1], [-4.09, 4.14, 41.09], [-5.24, 4.14, 39.39], [-6.4, 2.47, 39.39], [-7.54, 2.47, 37.68], [-4.09, 4.14, 37.68], [-5.24, 4.14, 35.97], [-6.4, 2.47, 35.97], [-7.53, 2.47, 34.28], [-4.1, 4.15, 34.27], [-5.3, 4.19, 32.6], [-6.37, 2.45, 32.56], [-7.73, 2.38, 31.09], [-3.99, 4.21, 31.07], [-0.92, 0.79, 52.71], [-1.91, 5.82, 53.26], [-7.54, 5.82, 51.37], [-8.7, 0.79, 51.34], [-0.63, 0.79, 49.62], [-1.8, 5.82, 49.64], [-2.93, 5.82, 47.93], [-8.7, 0.79, 47.93], [-0.63, 0.79, 46.22], [-1.79, 5.82, 46.22], [-2.93, 5.82, 44.51], [-8.7, 0.79, 44.51], [-0.63, 0.79, 42.8], [-1.79, 5.82, 42.8], [-7.54, 5.82, 41.1], [-8.7, 0.79, 41.09], [-0.63, 0.79, 39.39], [-1.79, 5.82, 39.39], [-2.93, 5.82, 37.68], [-8.7, 0.79, 37.68], [-0.63, 0.79, 35.97], [-1.79, 5.82, 35.97], [-2.92, 5.82, 34.27], [-8.69, 0.8, 34.28], [-0.6, 0.81, 32.58], [-1.72, 5.84, 32.6], [-2.75, 5.84, 30.85], [-8.8, 0.75, 30.79], [-5.53, 0.79, 52.71], [-6.51, 5.82, 53.26], [-2.94, 5.82, 51.37], [-4.09, 0.79, 51.34], [-5.24, 0.79, 49.62], [-6.4, 5.82, 49.64], [-7.54, 5.82, 47.93], [-4.09, 0.79, 47.93], [-5.24, 0.79, 46.22], [-6.4, 5.82, 46.22], [-7.54, 5.82, 44.51], [-4.09, 0.79, 44.51], [-5.24, 0.79, 42.8], [-6.4, 5.82, 42.8], [-2.93, 5.82, 41.1], [-4.09, 0.79, 41.09], [-5.24, 0.79, 39.39], [-6.4, 5.82, 39.39], [-7.54, 5.82, 37.68], [-4.09, 0.79, 37.68], [-5.24, 0.79, 35.97], [-6.4, 5.82, 35.97], [-7.55, 5.82, 34.24], [-4.1, 0.78, 34.27], [-5.24, 0.76, 32.57], [-6.45, 5.83, 32.49], [-7.65, 5.73, 30.7], [-4.15, 0.72, 30.8]], "relaxed_positions_A": [[-6.15, 3.31, 7.22], [-4.61, 1.1, 8.91], [-4.61, 3.41, 8.32], [-4.61, 6.05, 9.34], [-3.08, 3.78, 9.65], [-6.15, 2.24, 10.66], [-6.14, 5.55, 10.52], [-6.14, 0.63, 11.55], [-4.61, 5.11, 11.85], [-4.61, 3.56, 12.81], [-4.61, 0.21, 12.81], [-4.61, 2.01, 13.78], [-3.07, 6.52, 14.1], [-6.14, 4.97, 15.07], [-6.14, 1.62, 15.07], [-6.14, 3.42, 16.03], [-4.61, 1.22, 16.36], [-4.61, 6.38, 17.33], [-4.61, 3.02, 17.33], [-4.61, 4.83, 18.29], [-3.07, 2.63, 18.62], [-6.14, 1.08, 19.58], [-6.14, 4.43, 19.58], [-6.14, 6.23, 20.55], [-4.61, 4.04, 20.87], [-4.61, 2.48, 21.84], [-4.61, 5.84, 21.84], [-4.61, 0.93, 22.81], [-3.07, 5.44, 23.13], [-6.18, 3.91, 24.15], [-6.17, 0.55, 24.12], [-6.23, 2.36, 25.14], [-4.64, 0.14, 25.35], [-4.63, 5.2, 26.07], [-4.64, 1.93, 26.39], [-4.59, 3.73, 27.07], [-3.06, 1.26, 27.43], [-5.68, 0.38, 28.99], [-6.42, 3.58, 28.8], [-4.65, 4.22, 29.53], [-3.08, 3.31, 7.22], [-1.54, 1.1, 8.91], [-1.54, 3.41, 8.32], [-1.54, 6.05, 9.34], [-0.0, 3.78, 9.65], [-3.08, 2.24, 10.66], [-3.07, 5.55, 10.52], [-3.07, 0.63, 11.55], [-1.54, 5.11, 11.85], [-1.54, 3.56, 12.81], [-1.54, 0.21, 12.81], [-1.54, 2.01, 13.78], [0.0, 6.52, 14.1], [-3.07, 4.97, 15.07], [-3.07, 1.62, 15.07], [-3.07, 3.42, 16.03], [-1.54, 1.22, 16.36], [-1.54, 6.38, 17.33], [-1.54, 3.02, 17.33], [-1.54, 4.83, 18.29], [0.0, 2.63, 18.62], [-3.07, 1.08, 19.58], [-3.07, 4.43, 19.58], [-3.07, 6.23, 20.55], [-1.54, 4.04, 20.87], [-1.54, 2.48, 21.84], [-1.54, 5.84, 21.84], [-1.54, 0.93, 22.81], [0.0, 5.44, 23.13], [-3.14, 3.89, 24.08], [-3.09, 0.54, 24.08], [-3.15, 2.32, 25.02], [-1.54, 0.16, 25.31], [-1.5, 5.23, 26.02], [-1.58, 1.9, 26.3], [-1.63, 3.75, 26.98], [-0.12, 1.2, 27.43], [-2.62, 2.02, 29.08], [-3.13, 4.3, 28.21], [-1.94, 5.59, 29.53], [-0.0, 3.31, 7.22], [-7.68, 1.1, 8.91], [-7.68, 3.41, 8.32], [-7.68, 6.05, 9.34], [-6.15, 3.78, 9.65], [-0.0, 2.24, 10.66], [-0.0, 5.55, 10.52], [-0.0, 0.63, 11.55], [-7.68, 5.11, 11.85], [-7.68, 3.56, 12.81], [-7.68, 0.21, 12.81], [-7.68, 2.01, 13.78], [-6.14, 6.52, 14.1], [-9.22, 4.97, 15.07], [-9.22, 1.62, 15.07], [-9.22, 3.42, 16.03], [-7.68, 1.22, 16.36], [-7.68, 6.38, 17.33], [-7.68, 3.02, 17.33], [-7.68, 4.83, 18.29], [-6.14, 2.63, 18.62], [-9.22, 1.08, 19.58], [-9.22, 4.43, 19.58], [-9.22, 6.23, 20.55], [-7.68, 4.04, 20.87], [-7.68, 2.48, 21.84], [-7.68, 5.84, 21.84], [-7.68, 0.93, 22.81], [-6.14, 5.44, 23.13], [-9.16, 3.9, 24.13], [-9.2, 0.54, 24.1], [-9.18, 2.33, 25.07], [-7.68, 0.1, 25.45], [-7.91, 5.2, 26.47], [-7.76, 1.92, 26.5], [-8.05, 3.65, 27.61], [-6.14, 1.75, 27.79], [-0.74, 0.24, 28.86], [-9.75, 4.19, 28.69], [-6.73, 5.55, 29.45], [-0.74, 4.22, 52.64], [-1.73, 2.54, 53.18], [-7.36, 2.54, 51.3], [-8.52, 4.22, 51.27], [-0.45, 4.22, 49.55], [-1.62, 2.54, 49.57], [-2.75, 2.54, 47.86], [-8.52, 4.22, 47.86], [-0.45, 4.22, 46.15], [-1.61, 2.54, 46.15], [-2.75, 2.54, 44.44], [-8.52, 4.22, 44.44], [-0.45, 4.22, 42.73], [-1.61, 2.54, 42.73], [-7.36, 2.54, 41.02], [-8.52, 4.22, 41.02], [-0.45, 4.22, 39.31], [-1.61, 2.54, 39.31], [-2.75, 2.54, 37.61], [-8.52, 4.22, 37.6], [-0.45, 4.22, 35.9], [-1.61, 2.54, 35.9], [-2.76, 2.53, 34.21], [-8.51, 4.21, 34.2], [-0.48, 4.2, 32.53], [-1.57, 2.49, 32.54], [-2.81, 2.45, 30.97], [-8.66, 4.23, 30.8], [-5.35, 4.22, 52.64], [-6.33, 2.54, 53.18], [-2.76, 2.54, 51.3], [-3.91, 4.22, 51.27], [-5.06, 4.22, 49.55], [-6.22, 2.54, 49.57], [-7.36, 2.54, 47.86], [-3.91, 4.22, 47.86], [-5.06, 4.22, 46.15], [-6.22, 2.54, 46.15], [-7.36, 2.54, 44.44], [-3.91, 4.22, 44.44], [-5.06, 4.22, 42.73], [-6.22, 2.54, 42.73], [-2.75, 2.54, 41.02], [-3.91, 4.22, 41.02], [-5.06, 4.22, 39.31], [-6.22, 2.54, 39.31], [-7.36, 2.54, 37.61], [-3.91, 4.22, 37.6], [-5.06, 4.22, 35.9], [-6.22, 2.54, 35.9], [-7.35, 2.53, 34.16], [-3.91, 4.22, 34.22], [-5.13, 4.23, 32.57], [-6.25, 2.54, 32.39], [-7.34, 2.72, 30.55], [-3.82, 4.15, 31.08], [-0.74, 0.86, 52.64], [-1.73, 5.89, 53.18], [-7.36, 5.89, 51.3], [-8.52, 0.86, 51.27], [-0.45, 0.86, 49.55], [-1.62, 5.89, 49.57], [-2.75, 5.89, 47.86], [-8.52, 0.86, 47.86], [-0.45, 0.86, 46.15], [-1.61, 5.89, 46.15], [-2.75, 5.89, 44.44], [-8.52, 0.86, 44.44], [-0.45, 0.86, 42.73], [-1.61, 5.89, 42.73], [-7.36, 5.89, 41.02], [-8.52, 0.86, 41.02], [-0.45, 0.86, 39.31], [-1.61, 5.89, 39.31], [-2.75, 5.89, 37.61], [-8.52, 0.86, 37.6], [-0.45, 0.86, 35.9], [-1.61, 5.89, 35.9], [-2.75, 5.91, 34.18], [-8.5, 0.86, 34.2], [-0.35, 0.87, 32.45], [-1.56, 5.92, 32.51], [-2.65, 5.79, 30.77], [-8.48, 0.93, 30.65], [-5.35, 0.86, 52.64], [-6.33, 5.89, 53.18], [-2.76, 5.89, 51.3], [-3.91, 0.86, 51.27], [-5.06, 0.86, 49.55], [-6.22, 5.89, 49.57], [-7.36, 5.89, 47.86], [-3.91, 0.86, 47.86], [-5.06, 0.86, 46.15], [-6.22, 5.89, 46.15], [-7.36, 5.89, 44.44], [-3.91, 0.86, 44.44], [-5.06, 0.86, 42.73], [-6.22, 5.89, 42.73], [-2.75, 5.89, 41.02], [-3.91, 0.86, 41.02], [-5.06, 0.86, 39.31], [-6.22, 5.89, 39.31], [-7.36, 5.89, 37.61], [-3.91, 0.86, 37.6], [-5.06, 0.86, 35.9], [-6.22, 5.89, 35.9], [-7.36, 5.9, 34.19], [-3.93, 0.87, 34.17], [-5.07, 0.87, 32.44], [-6.26, 5.91, 32.45], [-7.43, 5.83, 30.61], [-3.97, 0.71, 30.64]], "largest_force_eV_per_A": 0.076}, "notes_on_the_results": {"warnings": ["Alone, the slab of CuRhO₂ carries a field, by which its bare levels were moved 0.13 eV.", "Alone, the slab of CuRhO₂ has states deep in its gap, as a face that isn't fully reconstructed does. Its bare levels, the dipole and the work may therefore be far from a real surface's, and so may the line-up where the crystals hardly bond.", "The joined cell has next to no gap in r²SCAN, so the offsets depend on how the states there are filled.", "The joined cell has rearranged, moving an atom of O in CuRhO₂ by 2.8 Å, and another search could end elsewhere.", "The crystals have begun to react or mix, and the values include that. These atoms have lost at least half of their shortest bonds to their own crystal, and are bonded to the other: 1 O of CuRhO₂ (from Rh to B).", "Alone, the slab of CuRhO₂ has rearranged, moving an atom of O by 2.4 Å. Its bare levels are that slab's, and the work is measured against it.", "The method joins the film to the table's slab again only where under 0.5 J/m² of work is left, so this joined cell is the search's own, and may not be the lowest. A lower one would have a higher work, and could have another line-up and dipole.", "The comparison with measurements had each search's own bare slabs and joined cell, so it doesn't test a work that is found this way."]}, "run_times": ["structure search with the learned potential PET-MAD and D3 (232 atoms): 496 s on 16 vCPUs (AMD EPYC).", "r²SCAN+rVV10 potentials and edges of a bulk crystal in our DFT code, 2 runs (2 to 4 atoms): 4 to 7 s each on 16 vCPUs (AMD EPYC).", "HSE06 band edges of a bulk crystal in our DFT code, 2 runs (2 to 4 atoms): 7 to 8 s each on 16 vCPUs (AMD EPYC, Intel Xeon).", "r²SCAN+rVV10 relaxation of a slab in our DFT code, 3 runs (112 to 232 atoms): 123 to 3,037 s each on 16 vCPUs (AMD EPYC).", "r²SCAN+rVV10 single point of a slab in our DFT code, 3 runs (112 to 232 atoms): 108 to 416 s each on 16 vCPUs (AMD EPYC, Intel Xeon).", "r²SCAN+rVV10 single point of the table's slab in our DFT code (120 atoms): 155 s on 16 vCPUs (Intel Xeon).", "HSE06 band edges of CuRhO₂, at listed points and over the zone, in our DFT code (4 atoms): 11 s on 16 vCPUs (AMD EPYC).", "HSE06 band edges of BAs, at listed points and over the zone, in our DFT code (2 atoms): 9 s on 16 vCPUs (AMD EPYC)."]}